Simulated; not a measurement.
{"formula": "La3O2F5", "space_group": "Pnma", "property": "orbital make-up of the electronic states", "method": {"name": "r²SCAN, with Löwdin's projections of the states", "program": "our DFT code", "known_error": "In our tests on 61 crystals, our DFT code and VASP agreed within 0.05 eV on a centre and 1 point on a share nine times in ten, but another choice of orbitals often changes a share by 10 to 60% of itself, and typically moves a centre by 0.1 eV, or by 0.3 for an early metal's d and 0.7 for a metal's p."}, "notes": ["Our DFT code projects the states on free atoms' orbitals, made orthogonal by Löwdin's method, and our own script averages over energy, so counts and shares are approximate.", "A shell's centre is the mean energy of the middle 80% of its filled states, over all its element's atoms, and its marks are the means around their 10% and 90% points. Its count includes its share of the bonds, so a formally empty shell has one too.", "What a shell has below the lowest energy that is counted, as in the 2s bands of N, O and F, is left out, so its count can be short.", "Energies are from the valence-band top, and states are counted down to −12 eV. A shell may have gaps between its marks, so its centre is a mean and needn't be a level. Weight in a distant band can pull a mark far out, and the centre too.", "The shares of the highest filled and the lowest empty state are means over any states that are degenerate with them. Those within 0.3 eV can differ, since a flatter band nearby can outweigh that state.", "The rest of the states lies in shells that aren't named, such as most elements' outer s, or in no orbital, as between the atoms. Most metals' empty p shells aren't projected on, so their neighbours' counts and shares take in part of that weight.", "The d shell of La is wide enough to take in part of the neighbours' states, so its weight in the filled states can be too high.", "The f shell of La is empty in the free atom, so its count is mixed in from other states, and its weight in the filled states depends much on the projection.", "r²SCAN puts the empty f levels of La too low, so their share of the lowest empty states can be too high.", "The remaining notes are on the crystal's structure and ground state.", "The gap of a halide in r²SCAN is typically 25 to 35% too narrow, by our tests."], "values": {"filled_shells": {"La 5d": {"electrons_per_atom": 1.0, "centre_eV": -2.52, "lower_mark_eV": -4.2, "upper_mark_eV": -0.6}, "La 4f": {"electrons_per_atom": 0.2, "centre_eV": -1.63, "lower_mark_eV": -3.7, "upper_mark_eV": -0.3}, "O 2p": {"electrons_per_atom": 4.7, "centre_eV": -0.74, "lower_mark_eV": -1.5, "upper_mark_eV": -0.2}, "F 2p": {"electrons_per_atom": 5.5, "centre_eV": -3.22, "lower_mark_eV": -4.1, "upper_mark_eV": -2.4}}, "shares_within_0.3_eV_of_the_valence_band_top_percent": {"O 2p": 82, "La 5d": 5, "F 2p": 5, "La 4f": 4, "the rest": 4}, "shares_within_0.3_eV_of_the_conduction_band_bottom_percent": {"La 4f": 93, "La 5d": 5, "F 2p": 1, "the rest": 1}, "shares_of_the_highest_filled_state_percent": {"O 2p": 85, "La 4f": 4, "La 5d": 4, "F 2p": 4, "the rest": 3}, "shares_of_the_lowest_empty_state_percent": {"La 4f": 71, "La 5d": 4, "the rest": 25}}, "structure": {"cell": {"a": 5.9, "b": 17.924, "c": 5.836}, "sites": [["La", "4c", 0.2454, 0.25, 0.0372], ["La", "8d", 0.2081, 0.5951, 0.9685], ["O", "8d", 0.0128, 0.1664, 0.2843], ["F", "4c", 0.3431, 0.25, 0.6196], ["F", "8d", 0.0619, 0.0086, 0.2384], ["F", "8d", 0.1495, 0.1279, 0.8373]], "relaxed_in": "r²SCAN", "starting_structure": "a guess, made by putting other elements into another crystal's structure, and relaxing or resizing it with learned potentials"}, "ground_state": {"method": "r²SCAN", "program": "our DFT code", "energy_above_hull_meV_per_atom": 18, "magnetic_order": "none"}, "run_times": {"this_property": ["Our DFT code, r²SCAN single point with density of states (40 atoms, 75 k-points, 400-point k-mesh for the density of states): 4.9 min on 16 vCPUs (AMD EPYC)."]}}